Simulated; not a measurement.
{"subject": "Diffusion of the Si vacancy along the coincidence interface of B20 CoSi(001) with Ti-terminated TiN(111)", "series": ["Vacancies, alone or with a guest, diffusing along the coincidence interface of B20 CoSi(001) with Ti-terminated TiN(111), in which the moving element changes", "Diffusion of the Si vacancy along interfaces of CoSi (B20), in which the liner or cap changes"], "method": "Plane-wave PAW r²SCAN, at a cutoff of 510 eV, with no spin–orbit coupling, zero-point energy, tunnelling or entropy. The periodic cell has 249 sites and one defect, 8.8 Å from its images. Its size is fixed, as are the atoms at its second interface, 13.7 Å away through the CoSi and 9.4 Å on the other side. The perfect crystal's cell has 128 sites, and meshes that are about as dense. A learned potential proposed the defect's forms and the hops between them, some of several atoms at once, from 4.5 Å into the CoSi, where heights are negative, to 1.0 Å beyond the interface. An optimiser of ours then relaxed on r²SCAN's forces the forms that might be lowest, and the forms and saddles of the lowest routes, aiming at 0.03 eV/Å, on 3 k-points and with a Gaussian smearing of 0.25 eV. Those runs had no spin. Each relaxed hop was traced from end to end, in steps that move no atom by more than about 1 Å, so a short one may have no points but its ends and its top. No frequencies were calculated. Each energy is a single point on 22 k-points, with a search for lower electronic states, extrapolated from a smearing of 0.15 eV. There the program solves a few k-points and interpolates to the rest, and the search's trials take a coarser mesh. The other methods are such single points on r²SCAN's deciding structures, on 22 k-points, scaled to their own volume of CoSi: PBEsol (480 eV, lengths × 1.0007) and RPBE (480 eV, lengths × 1.0174). Lengths, charges and moments are r²SCAN's. A route is a chain of hops that carries the defect on without end, at least partly along the named direction, and its migration barrier is its highest point over that defect's lowest form. Either element could hop into the vacancy, making antisites near it (up to three in the search's starts), so the defect is any such group that lacks one Si atom, and it travels whole. Routes that need a second vacancy are left out. The clean interface has the crystal's composition, and a strongly bound defect may mean that a real one doesn't. Each migration barrier counts from the lowest state in its own cell, so where the interface binds the mover it can have a higher one than the crystal and still carry more.", "known_errors": "In random cases without a gap, a second search, twice as hard and on another potential, changed the easiest direction's value by 0.03 eV on average (2% of the mean value), and by over 0.1 eV in 4 of 32, and the other direction's by 0.02 eV on average (1% of the mean value), and by over 0.1 eV in 3 of 32. In tests, mostly of metals' grain boundaries, a new search in a cell of about twice the area changed the easiest direction's value by 0.15 eV on average (8% of the mean value), and by over 0.1 eV in 7 of 12, and the other direction's by 0.13 eV on average (6% of the mean value), and by over 0.1 eV in 3 of 11. One ordered boundary or interface at 0 K isn't a real one, which is more disordered and has many routes. ", "lab_check": "This sort missed its lab check, of activation energies along wires' interfaces. Differences between liners or caps were off by 0.39 eV, or 128% of their measured size. Real liners and caps are often amorphous, and ours are crystals.", "clean_interface": {"method": "r²SCAN", "surface_cells_of_wire_and_partner": [6, 15], "angle_between_their_shortest_lattice_vectors_deg": 0.0, "wire_strain_percent": 0, "partner_principal_strains_percent": [1.5, -2.4], "wire_thickness_A": 13.7, "partner_thickness_A": 9.4, "wire_atoms_in_a_full_layer": 24, "wire_atoms_added_at_the_interface": 0, "wires_outer_layers": [{"atoms": 24, "spacing_from_the_partners_first_layer_A": 2.4}], "pairs_across_the_interface": {"Co-N": {"shortest_A": 3.25}, "Co-Ti": {"shortest_A": 2.31, "within_3.43_A": {"pairs_per_nm2": 25.2, "mean_A": 2.88}}, "Si-N": {"shortest_A": 3.25}, "Si-Ti": {"shortest_A": 2.39, "within_3.25_A": {"pairs_per_nm2": 22.6, "mean_A": 2.79}}}, "work_of_separation_J_m2": 3.92, "work_of_parting_one_layer_within_the_wire_J_m2": 3.14, "doubts": ["Some of these results are doubtful; see the notes after them."], "found_by": "learned potentials' searches over translations and the number of the wire's formula units, with the lowest forms relaxed in r²SCAN. The orientation and termination were chosen, and the interface was kept sharp.", "notes_on_the_results": {"doubts": ["It has an electronic state 0.20 eV a cell below the one in which it was relaxed."]}}, "doubts": ["Some of these results are doubtful; see the notes after them."], "in_the_perfect_crystal": [{"defect": "the Si vacancy", "searched": {"PET-MAD": {"starts": 277, "forms": 213, "paths": 27}, "r²SCAN": {"forms": 8, "paths": 1}}, "forms": [{"form": "A", "emptiest_Si_site_before_it_was_emptied": {"neighbours_A": {"Co": [2.29, 2.31, 2.31, 2.31, 2.4, 2.4, 2.4], "Si": [2.71, 2.71, 2.71, 2.71, 2.71, 2.71]}, "next_atom_beyond_those_A": 3.59, "Voronoi_volume_A3": 10.6}, "nearest_atom_to_that_site_now_A": 2.31, "over_the_lowest_form_eV": {"r²SCAN": 0.0}}, {"form": "B", "antisites": ["Co on Si, 2.3 Å from the empty site"], "element_of_the_empty_site": "Co", "emptiest_Co_site_before_it_was_emptied": {"neighbours_A": {"Si": [2.29, 2.31, 2.31, 2.31, 2.4, 2.4, 2.4], "Co": [2.7, 2.7, 2.7, 2.7, 2.7, 2.7]}, "next_atom_beyond_those_A": 3.59, "Voronoi_volume_A3": 10.5}, "nearest_atom_to_that_site_now_A": 2.1, "over_the_lowest_form_eV": {"r²SCAN": 0.57}}, {"form": "C", "antisites": ["Co on Si, 2.4 Å from the empty site"], "element_of_the_empty_site": "Co", "emptiest_Co_site_before_it_was_emptied": {"neighbours_A": {"Si": [2.29, 2.31, 2.31, 2.31, 2.4, 2.4, 2.4], "Co": [2.7, 2.7, 2.7, 2.7, 2.7, 2.7]}, "next_atom_beyond_those_A": 3.59, "Voronoi_volume_A3": 10.5}, "nearest_atom_to_that_site_now_A": 2.12, "over_the_lowest_form_eV": {"r²SCAN": 0.61}}, {"form": "D", "antisites": ["Co on Si, 3.6 Å from the empty site"], "element_of_the_empty_site": "Co", "emptiest_Co_site_before_it_was_emptied": {"neighbours_A": {"Si": [2.29, 2.31, 2.31, 2.31, 2.4, 2.4, 2.4], "Co": [2.7, 2.7, 2.7, 2.7, 2.7, 2.7]}, "next_atom_beyond_those_A": 3.59, "Voronoi_volume_A3": 10.5}, "nearest_atom_to_that_site_now_A": 2.19, "over_the_lowest_form_eV": {"r²SCAN": 0.73}}, {"form": "E", "antisites": ["Co on Si, 4.2 Å from the empty site"], "element_of_the_empty_site": "Co", "emptiest_Co_site_before_it_was_emptied": {"neighbours_A": {"Si": [2.29, 2.31, 2.31, 2.31, 2.4, 2.4, 2.4], "Co": [2.7, 2.7, 2.7, 2.7, 2.7, 2.7]}, "next_atom_beyond_those_A": 3.59, "Voronoi_volume_A3": 10.5}, "nearest_atom_to_that_site_now_A": 2.18, "over_the_lowest_form_eV": {"r²SCAN": 0.76}}, {"form": "F", "antisites": ["Co on Si, 4.5 Å from the empty site"], "element_of_the_empty_site": "Co", "emptiest_Co_site_before_it_was_emptied": {"neighbours_A": {"Si": [2.29, 2.31, 2.31, 2.31, 2.4, 2.4, 2.4], "Co": [2.7, 2.7, 2.7, 2.7, 2.7, 2.7]}, "next_atom_beyond_those_A": 3.59, "Voronoi_volume_A3": 10.5}, "nearest_atom_to_that_site_now_A": 2.2, "over_the_lowest_form_eV": {"r²SCAN": 0.79}}, {"form": "G", "antisites": ["Co on Si, 4.1 Å from the empty site"], "element_of_the_empty_site": "Co", "emptiest_Co_site_before_it_was_emptied": {"neighbours_A": {"Si": [2.29, 2.31, 2.31, 2.31, 2.4, 2.4, 2.4], "Co": [2.7, 2.7, 2.7, 2.7, 2.7, 2.7]}, "next_atom_beyond_those_A": 3.59, "Voronoi_volume_A3": 10.5}, "nearest_atom_to_that_site_now_A": 2.24, "over_the_lowest_form_eV": {"r²SCAN": 0.83}}], "main_hops": [{"hop": 1, "between_forms": ["A", "A"], "atoms_that_move_A": [["Si", 2.51]], "Si_at_the_top": {"neighbours_A": {"Co": [2.1, 2.17, 2.21, 2.4, 2.45], "Si": [2.28]}, "next_atom_beyond_those_A": 2.88, "Voronoi_volume_A3": 12.8, "Bader_charge_e": 0.69, "moment_muB": 0.0}, "top_over_its_two_ends_eV": {"r²SCAN": [1.07, 1.07]}, "top_over_the_lowest_form_eV": {"r²SCAN": 1.07}}], "lowest_route_in_any_direction": {"hops_in_a_repeat": 2, "repeat_A": 4.38, "highest_hop": 1, "migration_barrier_eV": {"r²SCAN": 1.07, "PBEsol": 1.03, "RPBE": 0.92}}}], "at_the_interface": [{"defect": "the Si vacancy", "searched": {"PET-MAD": {"starts": 808, "forms": 277, "paths": 751}, "r²SCAN": {"forms": 16, "paths": 13, "further_tops_looked_at": 11}}, "forms": [{"form": "A", "emptiest_Si_site_before_it_was_emptied": {"height_A": -1.21, "neighbours_A": {"Co": [2.24, 2.26, 2.27, 2.29, 2.45], "Ti": [2.39], "Si": [2.48, 2.56, 2.63]}, "next_atom_beyond_those_A": 3.25, "Voronoi_volume_A3": 11.6}, "nearest_atom_to_that_site_now_A": 1.97, "over_the_lowest_form_eV": {"r²SCAN": 0.0}}, {"form": "B", "antisites": ["Co on Si, 2.3 Å from the empty site"], "atoms_between_sites": ["Si"], "element_of_the_empty_site": "Co", "emptiest_Co_site_before_it_was_emptied": {"height_A": -1.05, "neighbours_A": {"Si": [2.26, 2.27, 2.32, 2.32, 2.35], "Ti": [2.37, 2.79], "Co": [2.63, 2.63, 2.76]}, "next_atom_beyond_those_A": 3.15, "Voronoi_volume_A3": 11.5}, "nearest_atom_to_that_site_now_A": 1.68, "host_atoms_well_off_their_sites": 1, "over_the_lowest_form_eV": {"r²SCAN": 0.1}}, {"form": "C", "atoms_between_sites": ["Co"], "element_of_the_empty_site": "Co", "emptiest_Co_site_before_it_was_emptied": {"height_A": -2.06, "neighbours_A": {"Si": [2.23, 2.23, 2.24, 2.25, 2.31, 2.39], "Co": [2.61, 2.61, 2.61, 2.66, 2.68]}, "next_atom_beyond_those_A": 2.98, "Voronoi_volume_A3": 10.6}, "nearest_atom_to_that_site_now_A": 1.48, "host_atoms_well_off_their_sites": 1, "over_the_lowest_form_eV": {"r²SCAN": 0.16}}, {"form": "D", "emptiest_Si_site_before_it_was_emptied": {"height_A": -1.88, "neighbours_A": {"Co": [2.18, 2.26, 2.29, 2.31, 2.42, 2.43], "Si": [2.48, 2.59, 2.67, 2.74, 2.76], "Ti": [2.83]}, "next_atom_beyond_those_A": 3.57, "Voronoi_volume_A3": 10.8}, "nearest_atom_to_that_site_now_A": 1.99, "over_the_lowest_form_eV": {"r²SCAN": 0.22}}, {"form": "E", "emptiest_Si_site_before_it_was_emptied": {"height_A": -4.01, "neighbours_A": {"Co": [2.29, 2.3, 2.32, 2.34, 2.39, 2.42, 2.45], "Si": [2.67, 2.69, 2.7, 2.72, 2.75, 2.75]}, "next_atom_beyond_those_A": 3.46, "Voronoi_volume_A3": 10.7}, "nearest_atom_to_that_site_now_A": 2.33, "over_the_lowest_form_eV": {"r²SCAN": 0.5}}, {"form": "F", "emptiest_Si_site_before_it_was_emptied": {"height_A": -3.29, "neighbours_A": {"Co": [2.23, 2.27, 2.27, 2.28, 2.38, 2.43, 2.44], "Si": [2.57, 2.67, 2.69, 2.74, 2.76]}, "next_atom_beyond_those_A": 3.0, "Voronoi_volume_A3": 10.4}, "nearest_atom_to_that_site_now_A": 2.22, "over_the_lowest_form_eV": {"r²SCAN": 0.52}}, {"form": "G", "emptiest_Si_site_before_it_was_emptied": {"height_A": -1.05, "neighbours_A": {"Co": [2.28, 2.29, 2.32, 2.37, 2.44], "Ti": [2.45, 2.8], "Si": [2.59, 2.64, 2.7]}, "next_atom_beyond_those_A": 3.26, "Voronoi_volume_A3": 11.9}, "nearest_atom_to_that_site_now_A": 2.15, "over_the_lowest_form_eV": {"r²SCAN": 0.54}}, {"form": "H", "emptiest_Si_site_before_it_was_emptied": {"height_A": -3.17, "neighbours_A": {"Co": [2.31, 2.32, 2.33, 2.33, 2.38, 2.39, 2.44], "Si": [2.61, 2.68, 2.7, 2.71, 2.74, 2.87]}, "next_atom_beyond_those_A": 3.56, "Voronoi_volume_A3": 10.6}, "nearest_atom_to_that_site_now_A": 2.36, "over_the_lowest_form_eV": {"r²SCAN": 0.58}}, {"form": "I", "emptiest_Si_site_before_it_was_emptied": {"height_A": -1.17, "neighbours_A": {"Co": [2.25, 2.27, 2.3, 2.3, 2.36], "Ti": [2.51, 2.65], "Si": [2.53, 2.57, 2.63]}, "next_atom_beyond_those_A": 3.38, "Voronoi_volume_A3": 11.1}, "nearest_atom_to_that_site_now_A": 2.16, "over_the_lowest_form_eV": {"r²SCAN": 0.62}}, {"form": "J", "emptiest_Si_site_before_it_was_emptied": {"height_A": -3.9, "neighbours_A": {"Co": [2.3, 2.31, 2.32, 2.34, 2.41, 2.41, 2.46], "Si": [2.7, 2.7, 2.74, 2.74, 2.74, 2.81]}, "next_atom_beyond_those_A": 3.5, "Voronoi_volume_A3": 10.8}, "nearest_atom_to_that_site_now_A": 2.34, "over_the_lowest_form_eV": {"r²SCAN": 0.65}}, {"form": "K", "emptiest_Si_site_before_it_was_emptied": {"height_A": -0.98, "neighbours_A": {"Co": [2.3, 2.34, 2.38, 2.38, 2.48], "Ti": [2.48, 2.68, 2.92], "Si": [2.58, 2.61, 2.71]}, "next_atom_beyond_those_A": 3.45, "Voronoi_volume_A3": 11.9}, "nearest_atom_to_that_site_now_A": 2.17, "over_the_lowest_form_eV": {"r²SCAN": 0.7}}, {"form": "L", "emptiest_Si_site_before_it_was_emptied": {"height_A": -3.93, "neighbours_A": {"Co": [2.26, 2.3, 2.34, 2.34, 2.4, 2.43, 2.46], "Si": [2.66, 2.69, 2.73, 2.75, 2.79]}, "next_atom_beyond_those_A": 3.02, "Voronoi_volume_A3": 10.9}, "nearest_atom_to_that_site_now_A": 2.31, "over_the_lowest_form_eV": {"r²SCAN": 0.7}}, {"form": "M", "emptiest_Si_site_before_it_was_emptied": {"height_A": -3.12, "neighbours_A": {"Co": [2.24, 2.28, 2.3, 2.31, 2.41, 2.45, 2.46], "Si": [2.67, 2.7, 2.75, 2.75, 2.83, 2.92]}, "next_atom_beyond_those_A": 3.6, "Voronoi_volume_A3": 10.8}, "nearest_atom_to_that_site_now_A": 2.28, "over_the_lowest_form_eV": {"r²SCAN": 0.8}}, {"form": "N", "emptiest_Si_site_before_it_was_emptied": {"height_A": -1.35, "neighbours_A": {"Co": [2.32, 2.33, 2.36, 2.42, 2.48, 2.9], "Si": [2.53, 2.59], "Ti": [2.78, 2.91]}, "next_atom_beyond_those_A": 3.0, "Voronoi_volume_A3": 12.6}, "nearest_atom_to_that_site_now_A": 2.27, "over_the_lowest_form_eV": {"r²SCAN": 0.91}}], "main_hops": [{"hop": 1, "between_forms": ["M", "J"], "atoms_that_move_A": [["Si", 2.43]], "Si_at_the_top": {"height_A": -3.13, "neighbours_A": {"Co": [2.15, 2.19, 2.26, 2.33, 2.49, 2.66], "Si": [2.39]}, "next_atom_beyond_those_A": 3.02, "Voronoi_volume_A3": 12.8, "Bader_charge_e": 0.55, "moment_muB": -0.04}, "top_over_its_two_ends_eV": {"r²SCAN": [0.42, 0.58]}, "top_over_the_lowest_form_eV": {"r²SCAN": 1.23}}, {"hop": 2, "between_forms": ["E", "D"], "atoms_that_move_A": [["Si", 2.46]], "Si_at_the_top": {"height_A": -2.8, "neighbours_A": {"Co": [2.13, 2.18, 2.22, 2.27], "Si": [2.33]}, "next_atom_beyond_those_A": 2.59, "Voronoi_volume_A3": 12.8, "Bader_charge_e": 0.65, "moment_muB": -0.01}, "top_over_its_two_ends_eV": {"r²SCAN": [0.89, 1.17]}, "top_over_the_lowest_form_eV": {"r²SCAN": 1.39}}, {"hop": 3, "between_forms": ["K", "H"], "atoms_that_move_A": [["Si", 2.27]], "Si_at_the_top": {"height_A": -2.09, "neighbours_A": {"Co": [2.14, 2.19, 2.23, 2.4, 2.46], "Si": [2.29]}, "next_atom_beyond_those_A": 2.9, "Voronoi_volume_A3": 13.1, "Bader_charge_e": 0.55, "moment_muB": -0.04}, "top_over_its_two_ends_eV": {"r²SCAN": [0.79, 0.91]}, "top_over_the_lowest_form_eV": {"r²SCAN": 1.49}}, {"hop": 4, "between_forms": ["E", "M"], "atoms_that_move_A": [["Si", 2.55]], "Si_at_the_top": {"height_A": -3.87, "neighbours_A": {"Co": [2.13, 2.19, 2.2, 2.42, 2.47], "Si": [2.29]}, "next_atom_beyond_those_A": 2.79, "Voronoi_volume_A3": 12.8, "Bader_charge_e": 0.63, "moment_muB": -0.01}, "top_over_its_two_ends_eV": {"r²SCAN": [0.98, 0.68]}, "top_over_the_lowest_form_eV": {"r²SCAN": 1.49}}, {"hop": 5, "between_forms": ["J", "H"], "atoms_that_move_A": [["Si", 2.52]], "Si_at_the_top": {"height_A": -3.75, "neighbours_A": {"Co": [2.11, 2.18, 2.26, 2.51, 2.51], "Si": [2.32]}, "next_atom_beyond_those_A": 2.88, "Voronoi_volume_A3": 13.2, "Bader_charge_e": 0.65, "moment_muB": -0.04}, "top_over_its_two_ends_eV": {"r²SCAN": [0.95, 1.03]}, "top_over_the_lowest_form_eV": {"r²SCAN": 1.61}}], "lowest_route_along_[100]": {"hops_in_a_repeat": 7, "repeat_A": {"[100]": 4.38, "[010]": 13.15}, "highest_hop": 5, "migration_barrier_eV": {"r²SCAN": 1.61, "PBEsol": 1.56, "RPBE": 1.39}}, "lowest_route_along_[010]": {"hops_in_a_repeat": 7, "repeat_A": {"[100]": 4.38, "[010]": 13.15}, "highest_hop": 5, "migration_barrier_eV": {"r²SCAN": 1.61, "PBEsol": 1.79, "RPBE": 1.49}}}], "result": {"in the perfect crystal": {"migration_barrier_eV": {"r²SCAN": 1.07, "PBEsol": 1.03, "RPBE": 0.92}}, "along [100]": {"migration_barrier_eV": {"r²SCAN": 1.61, "PBEsol": 1.56, "RPBE": 1.39}}, "along [010]": {"migration_barrier_eV": {"r²SCAN": 1.61, "PBEsol": 1.79, "RPBE": 1.49}}, "segregation_energy_eV_negative_if_bound": {"r²SCAN": -0.91, "PBEsol": -1.05, "RPBE": -0.8}, "easiest_top_over_the_lowest_state_in_the_perfect_crystal_eV": {"r²SCAN": 0.7, "PBEsol": 0.5, "RPBE": 0.58}, "easiest_direction_less_the_perfect_crystal_eV": {"r²SCAN": 0.53, "PBEsol": 0.52, "RPBE": 0.47}, "agreement": "The methods agree on the sign. In r²SCAN, PBEsol and RPBE the migration barrier is higher along the interface. They span 0.06 eV, or 11% of the largest.", "with_the_segregation_energy_counted": {"about": "That difference plus the segregation energy is the change in the activation energy of the flux that this defect carries, while it's dilute and in equilibrium with the perfect crystal. A strongly bound one soon fills its sites, and then gains less. Another defect may carry more.", "easiest_direction_less_the_perfect_crystal_eV": {"r²SCAN": -0.38, "PBEsol": -0.53, "RPBE": -0.33}, "agreement": "The methods agree on the sign. In r²SCAN, PBEsol and RPBE that flux has a lower activation energy along the interface. They span 0.20 eV, or 38% of the largest."}, "log10_rates": {"about": "The common logarithm of (kT/h) exp(−E/kT), per second, with that migration barrier as E. The prefactor is assumed, and entropies and correlation are left out, so it may be off by a few powers of ten. It's for a defect that is already there.", "at_100_C": {"easiest direction": {"r²SCAN": -8.9, "PBEsol": -8.2, "RPBE": -5.9, "spread": 3.0}, "perfect crystal": {"r²SCAN": -1.6, "PBEsol": -1.0, "RPBE": 0.5, "spread": 2.1}}, "at_400_C": {"easiest direction": {"r²SCAN": 1.1, "PBEsol": 1.5, "RPBE": 2.7, "spread": 1.6}, "perfect crystal": {"r²SCAN": 5.1, "PBEsol": 5.4, "RPBE": 6.3, "spread": 1.2}}}}, "structures": {"of": "the Si vacancy, at the interface, relaxed in r²SCAN", "cell_A": [[8.7644, 0.0, 0.0], [-4.3822, 13.1466, 0.0], [-0.7296, 0.1152, 23.0593]], "interface_at_z_A": 11.53, "symbols": "Co Co Co Co Co Co Co Co Co Co Co Co N N N N N N N N N N N N N N N Ti Ti Ti Ti Ti Ti Ti Ti Ti Ti Ti Ti Ti Ti Ti Si Si Si Si Si Si Si Si Si Si Si Si Co Co Co Co Co Co Co Co Co Co Co Co Co Co Co Co Co Co Co Co Co Co Co Co Co Co Co Co Co Co Co Co Co Co Co Co Co Co Co Co Co Co Co Co Co Co Co Co Co Co Co Co Co Co Co Co Co Co Co Co Ti Ti Ti Ti Ti Ti Ti Ti Ti Ti Ti Ti Ti Ti Ti N N N N N N N N N N N N N N N Ti Ti Ti Ti Ti Ti Ti Ti Ti Ti Ti Ti Ti Ti Ti N N N N N N N N N N N N N N N Ti Ti Ti Ti Ti Ti Ti Ti Ti Ti Ti Ti Ti Ti Ti Si Si Si Si Si Si Si Si Si Si Si Si Si Si Si Si Si Si Si Si Si Si Si Si Si Si Si Si Si Si Si Si Si Si Si Si Si Si Si Si Si Si Si Si Si Si Si Si Si Si Si Si Si Si Si Si Si Si Si", "lowest_form_A": [[3.41, 12.78, 21.88], [-0.92, 4.05, 21.73], [-0.78, 8.61, 21.86], [-0.72, 12.82, 21.89], [3.56, 4.15, 21.72], [3.52, 8.7, 21.86], [-3.93, 10.73, 22.68], [0.44, 1.92, 22.49], [0.45, 6.37, 22.61], [0.4, 10.7, 22.89], [4.8, 1.92, 22.72], [4.85, 6.37, 22.59], [-1.47, 6.17, 18.58], [-0.01, 8.82, 18.67], [0.01, 3.61, 18.57], [1.44, 6.21, 18.6], [2.9, 8.77, 18.66], [1.45, 1.0, 18.62], [2.92, 3.53, 18.58], [4.36, 6.16, 18.62], [-2.94, 8.82, 18.68], [-1.48, 11.44, 18.7], [4.38, 0.95, 18.68], [5.82, 3.57, 18.63], [1.46, 11.47, 18.73], [7.29, 0.95, 18.64], [-4.36, 11.51, 18.67], [5.84, 5.3, 19.82], [-1.47, 7.9, 19.74], [-1.44, 2.77, 19.66], [-0.02, 5.35, 19.8], [1.44, 7.9, 19.91], [0.0, 0.12, 19.78], [1.45, 2.79, 19.82], [2.9, 5.27, 19.65], [4.34, 7.86, 19.83], [-2.95, 10.54, 19.85], [2.88, 0.1, 19.75], [4.37, 2.69, 19.84], [-0.01, 10.6, 19.94], [1.47, 13.24, 19.92], [2.97, 10.55, 19.71], [2.47, 10.73, 22.03], [6.92, 1.78, 21.87], [-1.69, 6.35, 21.82], [-1.67, 10.73, 22.0], [2.73, 1.84, 21.8], [2.69, 6.47, 21.8], [-3.06, 12.84, 22.18], [1.31, 4.17, 22.2], [1.33, 8.51, 22.61], [1.31, 12.81, 22.71], [5.69, 4.06, 22.4], [-3.04, 8.52, 22.39], [3.36, 9.65, 1.02], [7.77, 0.88, 0.95], [-1.02, 5.25, 0.85], [-1.05, 9.61, 0.98], [3.32, 0.84, 0.86], [3.34, 5.26, 0.81], [-2.29, 11.82, 1.89], [2.1, 3.04, 1.79], [2.11, 7.43, 1.83], [2.11, 11.82, 1.92], [6.5, 3.05, 1.8], [-2.29, 7.43, 1.83], [4.3, 12.76, 3.15], [-0.09, 3.98, 3.06], [-0.1, 8.34, 3.14], [-0.1, 12.76, 3.16], [4.29, 3.98, 3.06], [4.3, 8.35, 3.13], [-3.2, 10.55, 4.07], [1.18, 1.79, 4.03], [1.18, 6.16, 4.0], [1.17, 10.55, 4.08], [5.56, 1.79, 4.03], [5.56, 6.16, 4.0], [3.38, 9.62, 5.34], [7.76, 0.87, 5.32], [-1.0, 5.24, 5.28], [-1.01, 9.62, 5.35], [3.37, 0.87, 5.32], [3.37, 5.24, 5.27], [-2.28, 11.81, 6.29], [2.11, 3.04, 6.19], [2.11, 7.44, 6.22], [2.12, 11.81, 6.28], [6.5, 3.05, 6.22], [-2.26, 7.43, 6.23], [4.31, 12.75, 7.55], [-0.07, 3.98, 7.48], [-0.06, 8.36, 7.52], [-0.05, 12.74, 7.53], [4.33, 3.98, 7.46], [4.34, 8.35, 7.51], [-3.2, 10.53, 8.52], [1.17, 1.81, 8.45], [1.17, 6.18, 8.36], [1.21, 10.54, 8.46], [5.6, 1.78, 8.37], [5.59, 6.13, 8.35], [3.45, 9.48, 9.79], [7.8, 0.81, 9.85], [-0.94, 5.17, 9.78], [-0.94, 9.56, 9.77], [3.38, 0.84, 9.65], [3.38, 5.2, 9.57], [-2.24, 11.74, 10.64], [2.28, 3.06, 10.48], [2.17, 7.3, 10.53], [2.04, 11.87, 10.64], [6.44, 3.03, 10.52], [-2.23, 7.19, 10.55], [-2.95, 10.66, 12.7], [2.91, 0.08, 12.52], [-1.52, 8.07, 12.53], [-0.01, 10.63, 12.53], [1.48, 13.16, 12.7], [-0.08, 5.39, 12.47], [1.43, 8.03, 12.63], [2.9, 10.58, 12.58], [-4.39, 13.14, 12.53], [1.4, 2.68, 12.6], [2.87, 5.34, 12.45], [4.36, 8.02, 12.47], [4.38, 2.66, 12.43], [5.82, 5.35, 12.24], [7.3, 2.7, 12.58], [-1.48, 9.77, 13.74], [-0.02, 12.36, 13.73], [-0.05, 7.11, 13.67], [1.44, 9.76, 13.78], [2.93, 12.32, 13.79], [1.42, 4.49, 13.66], [2.9, 7.1, 13.68], [4.35, 9.72, 13.76], [-2.93, 12.39, 13.77], [2.91, 1.83, 13.67], [4.37, 4.45, 13.55], [5.81, 7.11, 13.64], [5.83, 1.83, 13.71], [-1.51, 4.47, 13.6], [-0.02, 1.78, 13.73], [-2.95, 8.86, 14.95], [-1.45, 11.48, 14.96], [-1.5, 6.21, 14.84], [-0.03, 8.86, 14.94], [1.43, 11.46, 14.97], [-0.02, 3.6, 14.91], [1.44, 6.2, 14.86], [2.91, 8.83, 14.95], [4.36, 11.48, 14.99], [1.45, 0.96, 14.93], [2.91, 3.59, 14.84], [4.36, 6.19, 14.81], [4.36, 0.97, 14.95], [5.8, 3.6, 14.83], [7.3, 0.96, 14.95], [-1.48, 7.96, 16.17], [-0.02, 10.59, 16.23], [-0.03, 5.35, 16.12], [1.44, 7.96, 16.18], [2.91, 10.58, 16.22], [1.46, 2.72, 16.14], [2.91, 5.34, 16.11], [4.37, 7.95, 16.16], [-2.93, 10.59, 16.22], [-1.46, 13.22, 16.2], [4.37, 2.71, 16.13], [5.82, 5.34, 16.11], [1.44, 13.22, 16.21], [7.28, 2.72, 16.14], [-4.39, 13.23, 16.2], [5.82, 7.07, 17.4], [-1.47, 9.72, 17.48], [-1.49, 4.47, 17.38], [-0.01, 7.08, 17.41], [1.43, 9.72, 17.48], [0.01, 1.83, 17.4], [1.44, 4.45, 17.34], [2.9, 7.09, 17.41], [4.37, 9.71, 17.47], [-2.93, 12.33, 17.43], [2.91, 1.84, 17.41], [4.39, 4.44, 17.38], [0.0, 12.33, 17.51], [5.82, 1.82, 17.41], [2.9, 12.36, 17.47], [4.27, 11.87, 1.03], [-0.12, 3.1, 0.89], [-0.15, 7.49, 0.96], [-0.18, 11.88, 1.06], [4.2, 3.12, 0.9], [4.26, 7.51, 0.94], [-3.16, 9.68, 1.78], [1.22, 0.91, 1.71], [1.23, 5.28, 1.68], [1.22, 9.66, 1.87], [5.59, 0.92, 1.79], [5.6, 5.29, 1.68], [3.43, 10.51, 3.22], [7.81, 1.75, 3.16], [-0.96, 6.1, 3.13], [-0.97, 10.5, 3.21], [3.4, 1.74, 3.14], [3.42, 6.11, 3.12], [-2.34, 12.69, 4.01], [2.05, 3.93, 3.93], [2.06, 8.3, 3.99], [2.05, 12.7, 4.03], [6.44, 3.93, 3.94], [-2.33, 8.3, 3.99], [4.25, 11.87, 5.41], [-0.14, 3.11, 5.34], [-0.13, 7.48, 5.37], [-0.14, 11.87, 5.41], [4.25, 3.11, 5.33], [4.26, 7.48, 5.36], [-3.14, 9.68, 6.22], [1.23, 0.91, 6.2], [1.23, 5.29, 6.14], [1.25, 9.68, 6.22], [5.62, 0.91, 6.18], [5.63, 5.29, 6.14], [3.45, 10.49, 7.66], [7.82, 1.75, 7.63], [-0.96, 6.1, 7.61], [-0.94, 10.5, 7.64], [3.43, 1.74, 7.56], [3.46, 6.13, 7.52], [-2.35, 12.67, 8.42], [2.06, 3.92, 8.29], [2.09, 8.29, 8.38], [2.1, 12.69, 8.42], [6.46, 3.97, 8.4], [-2.29, 8.25, 8.4], [4.28, 11.7, 10.2], [-0.07, 3.05, 10.17], [-0.06, 7.4, 9.98], [-0.11, 11.85, 9.96], [4.38, 3.24, 9.77], [4.36, 7.23, 9.93], [-3.09, 9.4, 10.56], [1.31, 0.92, 10.56], [1.29, 5.16, 10.38], [1.29, 9.57, 10.55], [5.5, 0.96, 10.47]], "top_of_the_easiest_route_A": [[3.41, 12.78, 21.88], [-0.92, 4.05, 21.73], [-0.78, 8.61, 21.86], [-0.72, 12.82, 21.89], [3.56, 4.15, 21.72], [3.52, 8.7, 21.86], [-3.93, 10.73, 22.68], [0.44, 1.92, 22.49], [0.45, 6.37, 22.61], [0.4, 10.7, 22.89], [4.8, 1.92, 22.72], [4.85, 6.37, 22.59], [-1.47, 6.17, 18.58], [-0.01, 8.82, 18.67], [0.01, 3.61, 18.57], [1.44, 6.21, 18.6], [2.9, 8.77, 18.66], [1.45, 1.0, 18.62], [2.92, 3.53, 18.58], [4.36, 6.16, 18.62], [-2.94, 8.82, 18.68], [-1.48, 11.44, 18.7], [4.38, 0.95, 18.68], [5.82, 3.57, 18.63], [1.46, 11.47, 18.73], [7.29, 0.95, 18.64], [-4.36, 11.51, 18.67], [5.84, 5.3, 19.82], [-1.47, 7.9, 19.74], [-1.44, 2.77, 19.66], [-0.02, 5.35, 19.8], [1.44, 7.9, 19.91], [0.0, 0.12, 19.78], [1.45, 2.79, 19.82], [2.9, 5.27, 19.65], [4.34, 7.86, 19.83], [-2.95, 10.54, 19.85], [2.88, 0.1, 19.75], [4.37, 2.69, 19.84], [-0.01, 10.6, 19.94], [1.47, 13.24, 19.92], [2.97, 10.55, 19.71], [2.47, 10.73, 22.03], [6.92, 1.78, 21.87], [-1.69, 6.35, 21.82], [-1.67, 10.73, 22.0], [2.73, 1.84, 21.8], [2.69, 6.47, 21.8], [-3.06, 12.84, 22.18], [1.31, 4.17, 22.2], [1.33, 8.51, 22.61], [1.31, 12.81, 22.71], [5.69, 4.06, 22.4], [-3.04, 8.52, 22.39], [3.34, 9.65, 1.02], [7.76, 0.88, 0.95], [-1.03, 5.25, 0.85], [-1.06, 9.61, 0.98], [3.31, 0.84, 0.86], [3.33, 5.26, 0.81], [-2.31, 11.82, 1.88], [2.08, 3.04, 1.77], [2.09, 7.44, 1.82], [2.08, 11.83, 1.91], [6.48, 3.06, 1.78], [-2.3, 7.44, 1.81], [4.27, 12.76, 3.14], [-0.11, 3.98, 3.04], [-0.13, 8.35, 3.12], [-0.13, 12.75, 3.16], [4.26, 3.98, 3.03], [4.27, 8.36, 3.11], [-3.24, 10.56, 4.04], [1.15, 1.79, 4.01], [1.15, 6.16, 3.97], [1.12, 10.56, 4.08], [5.52, 1.79, 4.0], [5.53, 6.18, 3.98], [3.3, 9.65, 5.32], [7.72, 0.88, 5.3], [-1.04, 5.26, 5.25], [-1.07, 9.61, 5.36], [3.32, 0.86, 5.3], [3.34, 5.25, 5.23], [-2.34, 11.8, 6.28], [2.06, 3.05, 6.16], [2.09, 7.43, 6.17], [2.06, 11.84, 6.26], [6.47, 3.05, 6.16], [-2.29, 7.51, 6.25], [4.26, 12.79, 7.52], [-0.12, 4.01, 7.43], [0.03, 8.29, 7.48], [-0.08, 12.81, 7.5], [4.28, 3.97, 7.39], [4.29, 8.4, 7.51], [-3.36, 10.66, 8.53], [1.12, 1.83, 8.45], [1.16, 6.18, 8.34], [1.2, 10.54, 8.46], [5.58, 1.8, 8.36], [5.53, 6.1, 8.28], [3.42, 9.55, 9.78], [7.73, 0.85, 9.87], [-0.99, 5.19, 9.71], [-0.92, 9.56, 9.89], [3.33, 0.87, 9.62], [3.34, 5.21, 9.47], [-2.26, 11.79, 10.64], [2.21, 3.1, 10.48], [2.2, 7.31, 10.49], [1.98, 11.89, 10.63], [6.33, 3.12, 10.49], [-2.28, 7.16, 10.56], [-2.94, 10.65, 12.65], [2.92, 0.09, 12.5], [-1.51, 8.05, 12.52], [0.0, 10.63, 12.53], [1.5, 13.17, 12.7], [-0.03, 5.37, 12.5], [1.45, 8.02, 12.61], [2.91, 10.58, 12.56], [-4.38, 13.15, 12.54], [1.42, 2.68, 12.6], [2.91, 5.33, 12.42], [4.37, 8.02, 12.44], [4.39, 2.69, 12.44], [5.9, 5.38, 12.65], [7.31, 2.67, 12.59], [-1.47, 9.77, 13.72], [-0.01, 12.36, 13.72], [-0.02, 7.1, 13.67], [1.45, 9.76, 13.77], [2.94, 12.31, 13.79], [1.45, 4.48, 13.66], [2.92, 7.1, 13.67], [4.37, 9.72, 13.74], [-2.92, 12.38, 13.76], [2.93, 1.83, 13.67], [4.38, 4.45, 13.63], [5.82, 7.15, 13.7], [5.84, 1.83, 13.73], [-1.44, 4.42, 13.69], [-0.01, 1.78, 13.74], [-2.94, 8.85, 14.93], [-1.44, 11.48, 14.95], [-1.47, 6.22, 14.9], [-0.02, 8.85, 14.93], [1.44, 11.45, 14.96], [-0.02, 3.6, 14.92], [1.46, 6.21, 14.87], [2.92, 8.83, 14.93], [4.36, 11.48, 14.98], [1.46, 0.96, 14.93], [2.94, 3.6, 14.86], [4.36, 6.21, 14.87], [4.37, 0.96, 14.94], [5.83, 3.57, 14.89], [7.31, 0.94, 14.96], [-1.48, 7.96, 16.18], [-0.01, 10.59, 16.22], [-0.01, 5.35, 16.14], [1.44, 7.97, 16.18], [2.91, 10.58, 16.21], [1.47, 2.71, 16.15], [2.92, 5.34, 16.12], [4.37, 7.96, 16.17], [-2.92, 10.59, 16.21], [-1.45, 13.21, 16.2], [4.37, 2.7, 16.15], [5.83, 5.34, 16.14], [1.44, 13.21, 16.21], [7.29, 2.71, 16.16], [-4.38, 13.22, 16.2], [5.82, 7.08, 17.42], [-1.47, 9.72, 17.48], [-1.48, 4.47, 17.4], [-0.0, 7.08, 17.41], [1.44, 9.72, 17.48], [0.01, 1.83, 17.41], [1.44, 4.44, 17.35], [2.91, 7.09, 17.41], [4.38, 9.71, 17.46], [-2.93, 12.32, 17.42], [2.92, 1.83, 17.42], [4.39, 4.44, 17.4], [0.01, 12.33, 17.5], [5.83, 1.82, 17.42], [2.91, 12.36, 17.47], [4.25, 11.87, 1.03], [-0.13, 3.1, 0.88], [-0.16, 7.5, 0.95], [-0.2, 11.88, 1.06], [4.19, 3.12, 0.89], [4.25, 7.52, 0.94], [-3.18, 9.68, 1.77], [1.21, 0.91, 1.7], [1.21, 5.28, 1.67], [1.2, 9.67, 1.87], [5.57, 0.92, 1.79], [5.59, 5.3, 1.67], [3.39, 10.52, 3.21], [7.78, 1.75, 3.14], [-0.99, 6.11, 3.11], [-1.0, 10.5, 3.21], [3.38, 1.74, 3.13], [3.4, 6.12, 3.1], [-2.37, 12.7, 4.01], [2.02, 3.93, 3.9], [2.03, 8.3, 3.98], [2.0, 12.7, 4.02], [6.41, 3.94, 3.92], [-2.35, 8.31, 3.97], [4.2, 11.9, 5.39], [-0.17, 3.12, 5.31], [-0.16, 7.47, 5.34], [-0.21, 11.82, 5.47], [4.2, 3.11, 5.29], [4.24, 7.51, 5.35], [-3.3, 9.72, 6.12], [1.19, 0.92, 6.18], [1.19, 5.31, 6.11], [1.17, 9.72, 6.24], [5.58, 0.93, 6.16], [5.61, 5.32, 6.1], [3.37, 10.53, 7.64], [7.78, 1.76, 7.61], [-1.01, 6.18, 7.6], [3.38, 1.75, 7.52], [3.43, 6.15, 7.44], [-2.34, 12.66, 8.37], [1.99, 3.93, 8.25], [2.1, 8.31, 8.35], [2.05, 12.7, 8.42], [6.45, 3.95, 8.28], [-1.72, 9.42, 7.78], [4.24, 11.75, 10.24], [-0.13, 3.08, 10.18], [-0.1, 7.42, 9.94], [-0.16, 11.83, 9.84], [4.23, 3.1, 9.65], [4.33, 7.42, 9.71], [-3.09, 9.37, 10.46], [1.27, 0.93, 10.55], [1.27, 5.2, 10.37], [1.28, 9.59, 10.54], [5.44, 0.96, 10.48], [5.4, 5.17, 10.32]]}, "notes_on_the_results": {"doubts": ["For the Si vacancy, at the interface: in r²SCAN, the cell without the defect is magnetic, which may be an artefact.", "For the Si vacancy, at the interface: the final single point at its lowest form is magnetic, which lowers it by 0.36 eV in r²SCAN, and it wasn't relaxed in that state.", "For the Si vacancy, at the interface: the final single point at its highest point along [100] is magnetic, which lowers it by 0.47 eV in r²SCAN, and it wasn't relaxed in that state.", "For the Si vacancy, at the interface: the final single point at its highest point along [010] is magnetic, which lowers it by 0.47 eV in r²SCAN, and it wasn't relaxed in that state.", "For the Si vacancy, in the perfect crystal: the final single point at its lowest form is magnetic, which lowers it by 0.19 eV in r²SCAN, and it wasn't relaxed in that state.", "For the Si vacancy, in the perfect crystal: the final single point at its highest point in any direction is magnetic, which lowers it by 0.16 eV in r²SCAN, and it wasn't relaxed in that state.", "r²SCAN gives CoSi moments here that are probably that functional's error, and which have moved its values at such interfaces by up to about 30%. So the other methods are the better guide."]}, "run_times": ["search for forms and paths on the learned potential PET-MAD (248 atoms): 16,490 s on 16 vCPUs (AMD EPYC).", "r²SCAN relaxations of forms, paths and saddles in the DFT code, 32 runs (248 atoms): 237 to 1,308 s each on 16 vCPUs (AMD EPYC, Intel Xeon).", "search for forms and paths on the learned potential PET-MAD, 8 runs (127 to 248 atoms): 2 to 2,018 s each on 8 vCPUs (AMD EPYC, Intel Xeon).", "r²SCAN single point, with a search for lower electronic states, in the DFT code, 32 runs (127 to 249 atoms): 32 to 693 s each on one H200.", "PBEsol stresses of the perfect crystal, for its lattice, in the DFT code (8 atoms): 11 s on 16 vCPUs (AMD EPYC).", "PBEsol single point, with a search for lower electronic states, in the DFT code, 7 runs (127 to 249 atoms): 23 to 37 s each on one H200.", "RPBE stresses of the perfect crystal, for its lattice, in the DFT code (8 atoms): 11 s on 16 vCPUs (AMD EPYC).", "RPBE single point, with a search for lower electronic states, in the DFT code, 7 runs (127 to 249 atoms): 22 to 56 s each on one H200.", "r²SCAN relaxations of forms, paths and saddles in the DFT code, 6 runs (127 atoms): 252 to 568 s each on 8 vCPUs (AMD EPYC)."]}